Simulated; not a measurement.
{"material": "P6₃mc AlN(10-10) on R-3m TlBiS₂(10-11)", "family": "junctions of semiconductors and insulators", "design": {"substrate": "TlBiS2", "film": "AlN", "fit": 1}, "method": "One abrupt interface between two stoichiometric slabs in vacuum, at 0 K, with the film strained to the substrate. Indices are on the axes of each space group's standard setting. Each crystal was relaxed beforehand in r²SCAN+rVV10 in VASP. The learned potential PET-MAD ranked its faces and endings, and with D3 chose the arrangement, and but for magnetic metals and some other magnets set the film's thinning and inner displacements and each slab's far face, which DFT holds as they are. r²SCAN+rVV10 in our DFT code (PAW, 480 eV, dipole correction) relaxed up to 6 Å on each side of the interface, and the same atoms of each slab alone, for up to three pairs of endings. The values are those of the pair with the highest work of separation less the cost of its two cuts, which is the potential's less what the bare slabs gain in DFT. Band edges are those of the unstrained bulk crystals in HSE06, plus any spin–orbit shift, lined up by the atoms' potentials in each slab's middle, and followed to the interface along any field there. The spin–orbit shifts of TlBiS₂ are HSE06's own, on that build. They're how far the whole zone's edges move, against the mean potential, when the coupling is turned on.", "check_against_measurements": {"summary": "The valence offsets were compared with published measurements on 103 pairs, whatever face was measured, and the conduction offsets on 40, many of them derived from measured gaps. They were 0.91 and 0.93 eV off (root mean square). Half of the valence offsets were within 0.38 eV, but 19 missed by over 1 eV, and the worst by 3.9 eV. Sorted afterwards, those with a face that is said to be made neutral by a partly filled plane, or with a warning of a field, did no better than predicting no change, and those with a gap of over 6 eV were about 1.2 eV off. The work and the dipole are unchecked. About a fifth of the library was added after this comparison: most of its magnets, ordered alloys and semimetals, every crystal of over 24 atoms, and those with Pr, Nd or a noble gas.", "properties": {"valence offset": {"bar": "missed, with a mean error in a change of 0.92 eV, against a bar of 0.35 and 1.76 for predicting no change", "least_change_taken_as_resolved": "0.95 eV"}, "conduction offset": {"bar": "missed, with a mean error in a change of 0.70 eV, against a bar of 0.35 and 1.42 for predicting no change", "least_change_taken_as_resolved": "0.95 eV"}}}, "known_limit": "Our DFT code often warns that a k-mesh, which is shifted off Γ, lacks the crystal's symmetry. For 107 bulk crystals with that warning, the HSE06 gaps were within 0.1 eV of VASP's. Its effect on the slabs is untested.", "warnings": ["Nothing tests how far the two crystals would react in time, or whether this interface could be grown. Other faces, endings or oxygen contents can give very different values."], "caution": "Some of these results are doubtful; see the notes after them.", "substrate": {"formula": "TlBiS2", "space_group": "R-3m", "lattice_lengths_A": [4.101, 4.101, 22.053], "face": "(10-11)", "cells_in_the_ending": 2, "outer_planes_before_relaxing": "Tl, S₂ at 0.8 Å, Bi₂ at 1.8 Å, S₂ at 2.7 Å", "on_the_relaxed_bare_face": "each element's outermost atom lies at a depth of 0.0 Å for Tl, 0.9 Å for S and 1.7 Å for Bi", "hse06_gap_eV": 0.23, "r2scan_rvv10_gap_without_spin_orbit_coupling_eV": 0.58, "spin_orbit_coupling_included": true, "bare_ionisation_energy_eV": 4.62, "bare_electron_affinity_eV": 4.38}, "film": {"formula": "AlN", "space_group": "P6_3mc", "lattice_lengths_A": [3.102, 3.102, 4.972], "face": "(10-10)", "cells_in_the_ending": 1, "outer_planes_before_relaxing": "AlN, AlN at 0.9 Å, AlN at 2.7 Å", "on_the_relaxed_bare_face": "each element's outermost atom lies at a depth of 0.0 Å for N and 0.2 Å for Al", "note": "The lattice lengths are the unstrained crystal's, and the bare levels the strained film's.", "hse06_gap_eV": 5.64, "r2scan_rvv10_gap_without_spin_orbit_coupling_eV": 4.88, "spin_orbit_coupling_included": false, "bare_ionisation_energy_eV": 6.83, "bare_electron_affinity_eV": 1.19}, "fit": "4 cells of AlN(10-10) on 2 of TlBiS₂(10-11), with [2-423] along [01-1-1], in 61.1 Å² and 168 atoms; the film is strained by +3.6% and −4.4% in the plane and +0.4% along its normal", "values": {"valence_offset_eV": -1.97, "conduction_offset_eV": 3.44, "work_of_separation_J_per_m2": 1.07, "shortest_distance_across_A": 2.27, "interface_dipole_eV": 0.25, "alignment": "straddling (type I), with the lower conduction edge in TlBiS₂ and the higher valence edge in TlBiS₂"}, "standard_errors": {"valence_offset_eV": 0.03, "conduction_offset_eV": 0.03, "interface_dipole_eV": 0.13}, "definitions": {"valence_offset_eV": "The film's valence edge less the substrate's.", "conduction_offset_eV": "The film's conduction edge less the substrate's.", "work_of_separation_J_per_m2": "The energy to part the interface into two relaxed slabs, with the film still strained.", "shortest_distance_across_A": "The shortest distance between an atom of the substrate and one of the film.", "interface_dipole_eV": "How far joining raises the film's levels against the substrate's, from where a common vacuum level puts them.", "standard_errors": "Rough allowances for tied endings, a field in a slab, charge in r²SCAN's bands or a semimetal's gap on the k-mesh. They aren't statistical, and leave out the method's own error."}, "search": ["the learned potential PET-MAD, with D3's dispersion, relaxed 32 placings of 2 pairs of endings, and has a work of separation of 1.10 J/m² for this one", "TlBiS₂(10-11) is made neutral by a partly filled outer plane, and ends, before relaxing and in 2 cells of its face, in Tl, S₂ at 0.8 Å, Bi₂ at 1.8 Å, S₂ at 2.7 Å", "AlN ends, before relaxing and in one cell of its face, in AlN, AlN at 0.9 Å, AlN at 2.7 Å"], "other_endings": ["in the same DFT with TlBiS₂ ending in Bi, S₂ at 0.9 Å, Tl₂ at 1.8 Å, S₂ at 2.6 Å, which ranks 0.03 J/m² behind: valence offset −1.92 eV, conduction offset +3.49 eV, dipole +0.51 eV and work of separation 1.07 J/m², with a bare ionisation energy of 4.41 eV for TlBiS₂ and Al–S nearest across (its joined cell's furthest atom, of S, moved 3.95 Å; less sure, for a rearranged joined cell)", "another pair of endings ties with the first, in this ranking or in the potential's alone, so its values could have come first"], "bonding": "shortest distance across 2.27 Å (Al–S, the film's atom first); contacts within 1.17 times their covalent radii and 0.7 Å of both atoms' shortest: Al–S 4.9 per nm² at 2.27–2.49 Å, N–Bi 3.3 per nm² at 2.29–2.44 Å, Al–Bi 1.6 per nm² at 2.85 Å, Al–Tl 1.6 per nm² at 2.93 Å", "structure": {"cell_A": [[-2.05, 7.446, 0.0], [-8.201, 0.0, 0.0], [0.0, 0.0, 56.0]], "symbols": "Tl S S Bi Bi S S Tl Tl S S Bi Bi S S Tl Tl S S Bi Bi S S Tl Tl S S Bi Bi S S Tl Tl S S Bi Bi S S Tl Tl S S Bi Bi S S Tl Tl S S Bi Bi S S Tl Al N Al N Al N Al N Al N Al N Al N Al N Al N Al N Al N Al N Al N Al N Al N Al N Al N Al N Al N Al N Al N Al N Al N Al N Al N Al N Al N Al N Al N Al N Al N Al N Al N Al N Al N Al N Al N Al N Al N Al N Al N Al N Al N Al N Al N Al N Al N Al N Al N Al N Al N Al N Al N Al N Al N Al N", "substrate_atoms": 56, "positions_from_the_learned_potential_A": [[-8.23, 3.75, 6.65], [-6.24, 5.72, 7.57], [-1.96, 5.73, 7.56], [-4.14, 7.36, 8.44], [-8.21, 7.31, 8.38], [-8.28, 1.83, 9.27], [-4.01, 1.77, 9.29], [-6.09, 3.99, 10.03], [-2.08, 4.02, 10.09], [-4.11, 6.39, 10.84], [-8.19, 6.4, 10.84], [-8.2, 0.73, 11.82], [-4.1, 0.7, 11.79], [-6.15, 2.36, 12.79], [-2.05, 2.36, 12.79], [-4.1, 4.62, 13.62], [-8.2, 4.62, 13.62], [-2.05, 6.89, 14.45], [-6.15, 6.89, 14.45], [-6.15, 1.18, 15.37], [-2.05, 1.18, 15.37], [-4.1, 2.92, 16.29], [-8.2, 2.92, 16.29], [-2.05, 5.19, 17.13], [-6.15, 5.19, 17.13], [-6.15, 0.01, 17.96], [-2.05, 0.01, 17.96], [-4.1, 1.75, 18.88], [-8.2, 1.75, 18.88], [-2.05, 3.48, 19.8], [-6.15, 3.48, 19.8], [-8.2, 5.75, 20.63], [-4.1, 5.75, 20.63], [-4.1, 0.57, 21.47], [-8.2, 0.57, 21.47], [-2.05, 2.31, 22.38], [-6.15, 2.31, 22.38], [-8.2, 4.05, 23.3], [-4.1, 4.05, 23.3], [-6.15, 6.32, 24.14], [-2.05, 6.32, 24.14], [-2.05, 1.14, 24.97], [-6.15, 1.14, 24.97], [-8.14, 2.9, 25.96], [-4.11, 2.8, 26.01], [-6.12, 4.47, 27.11], [-2.07, 4.34, 27.06], [-3.98, 6.8, 27.42], [-8.26, 6.7, 27.44], [-8.15, 1.6, 28.38], [-4.12, 1.31, 28.27], [-5.83, 5.84, 30.5], [-1.83, 3.03, 29.57], [-1.96, 0.27, 30.54], [-8.61, 5.2, 30.16], [-6.0, 2.71, 29.58], [-8.52, 7.34, 49.16], [-9.65, 6.0, 49.35], [-3.05, 6.52, 48.58], [-4.27, 5.08, 48.51], [-7.69, 0.91, 46.66], [-2.74, 6.92, 46.7], [-4.34, 7.44, 45.82], [-5.56, 5.99, 45.82], [-8.45, 7.43, 44.01], [-9.66, 5.99, 44.01], [-3.07, 6.5, 43.12], [-4.28, 5.06, 43.12], [-7.68, 0.91, 41.32], [-2.74, 6.92, 41.31], [-4.35, 7.43, 40.42], [-5.56, 5.99, 40.43], [-8.45, 7.43, 38.62], [-9.66, 5.99, 38.62], [-3.07, 6.5, 37.73], [-4.28, 5.06, 37.73], [-7.66, 0.92, 35.91], [-2.71, 6.91, 35.95], [-4.34, 7.43, 35.15], [-5.56, 5.99, 35.12], [-8.44, 7.41, 33.12], [-9.69, 5.98, 33.18], [-3.11, 6.59, 32.41], [-4.34, 5.14, 32.33], [-5.96, 5.48, 49.16], [-7.09, 4.14, 49.35], [-8.69, 4.65, 48.58], [-1.71, 3.22, 48.51], [-7.18, 6.49, 46.66], [-8.38, 5.06, 46.7], [-1.78, 5.58, 45.82], [-3.0, 4.13, 45.82], [-5.89, 5.57, 44.01], [-7.1, 4.13, 44.01], [-8.71, 4.64, 43.12], [-1.72, 3.2, 43.12], [-7.17, 6.5, 41.32], [-8.38, 5.06, 41.31], [-1.79, 5.57, 40.42], [-3.0, 4.13, 40.43], [-5.89, 5.57, 38.62], [-7.1, 4.13, 38.62], [-8.71, 4.64, 37.73], [-1.72, 3.2, 37.73], [-7.19, 6.5, 35.94], [-8.39, 5.06, 35.91], [-1.8, 5.57, 35.02], [-3.02, 4.13, 34.98], [-5.87, 5.57, 33.35], [-7.12, 4.16, 33.2], [-8.8, 4.58, 32.34], [-1.76, 3.14, 32.31], [-3.39, 3.62, 49.16], [-4.53, 2.28, 49.35], [-6.12, 2.79, 48.58], [-7.35, 1.36, 48.51], [-4.61, 4.63, 46.66], [-5.82, 3.19, 46.7], [-7.42, 3.71, 45.82], [-8.64, 2.27, 45.82], [-3.33, 3.71, 44.01], [-4.54, 2.27, 44.01], [-6.15, 2.78, 43.12], [-7.36, 1.33, 43.12], [-4.61, 4.64, 41.32], [-5.82, 3.2, 41.31], [-7.43, 3.71, 40.42], [-8.64, 2.27, 40.43], [-3.33, 3.71, 38.62], [-4.54, 2.27, 38.62], [-6.15, 2.78, 37.73], [-7.36, 1.33, 37.73], [-4.6, 4.62, 35.94], [-5.82, 3.18, 35.9], [-7.44, 3.71, 35.05], [-8.63, 2.28, 35.05], [-3.34, 3.74, 33.12], [-4.52, 2.26, 33.15], [-6.22, 2.68, 32.49], [-7.37, 1.32, 32.39], [-0.83, 1.76, 49.16], [-1.96, 0.42, 49.35], [-3.56, 0.93, 48.58], [-6.84, 6.94, 48.51], [-2.05, 2.77, 46.66], [-3.26, 1.33, 46.7], [-4.85, 1.85, 45.82], [-6.07, 0.41, 45.82], [-0.76, 1.85, 44.01], [-1.98, 0.4, 44.01], [-3.58, 0.91, 43.12], [-6.84, 6.92, 43.12], [-2.04, 2.78, 41.32], [-3.26, 1.33, 41.31], [-4.86, 1.85, 40.42], [-6.08, 0.4, 40.43], [-0.76, 1.85, 38.62], [-1.98, 0.4, 38.62], [-3.58, 0.91, 37.73], [-6.84, 6.92, 37.73], [-2.05, 2.8, 35.91], [-3.27, 1.36, 35.94], [-4.85, 1.83, 35.02], [-6.05, 0.38, 34.98], [-0.74, 1.85, 33.23], [-1.93, 0.42, 33.42], [-3.42, 0.91, 32.44], [-6.7, 6.93, 32.33]], "relaxed_positions_A": [[-8.23, 3.75, 6.65], [-6.24, 5.72, 7.57], [-1.96, 5.73, 7.56], [-4.14, 7.36, 8.44], [-8.21, 7.31, 8.38], [-8.28, 1.83, 9.27], [-4.01, 1.77, 9.29], [-6.09, 3.99, 10.03], [-2.08, 4.02, 10.09], [-4.11, 6.39, 10.84], [-8.19, 6.4, 10.84], [-8.2, 0.73, 11.82], [-4.1, 0.7, 11.79], [-6.15, 2.36, 12.79], [-2.05, 2.36, 12.79], [-4.1, 4.62, 13.62], [-8.2, 4.62, 13.62], [-2.05, 6.89, 14.45], [-6.15, 6.89, 14.45], [-6.15, 1.18, 15.37], [-2.05, 1.18, 15.37], [-4.1, 2.92, 16.29], [-8.2, 2.92, 16.29], [-2.05, 5.19, 17.13], [-6.15, 5.19, 17.13], [-6.15, 0.01, 17.96], [-2.05, 0.01, 17.96], [-4.1, 1.75, 18.88], [-8.2, 1.75, 18.88], [-2.05, 3.48, 19.8], [-6.15, 3.48, 19.8], [-8.2, 5.75, 20.63], [-4.1, 5.75, 20.63], [-4.1, 0.57, 21.47], [-8.2, 0.57, 21.47], [-2.05, 2.31, 22.38], [-6.15, 2.31, 22.38], [-8.2, 4.05, 23.3], [-4.1, 4.05, 23.3], [-6.15, 6.32, 24.14], [-2.05, 6.32, 24.14], [-2.05, 1.14, 24.97], [-6.15, 1.14, 24.97], [-8.12, 2.89, 25.91], [-4.12, 2.8, 25.97], [-6.12, 4.48, 27.08], [-2.08, 4.35, 27.05], [-3.99, 6.82, 27.41], [-8.24, 6.7, 27.43], [-8.13, 1.61, 28.38], [-4.12, 1.33, 28.28], [-5.81, 5.86, 30.53], [-1.84, 3.05, 29.45], [-1.94, 0.28, 30.54], [-8.62, 5.19, 30.17], [-6.0, 2.75, 29.57], [-8.52, 7.35, 49.18], [-9.65, 6.0, 49.38], [-3.04, 6.52, 48.61], [-4.27, 5.09, 48.54], [-7.68, 0.91, 46.69], [-2.74, 6.92, 46.73], [-4.34, 7.44, 45.85], [-5.56, 6.0, 45.84], [-8.45, 7.43, 44.04], [-9.66, 5.99, 44.04], [-3.07, 6.5, 43.15], [-4.28, 5.06, 43.15], [-7.68, 0.92, 41.34], [-2.74, 6.92, 41.34], [-4.35, 7.43, 40.45], [-5.56, 5.99, 40.45], [-8.45, 7.43, 38.65], [-9.66, 5.99, 38.65], [-3.07, 6.5, 37.76], [-4.28, 5.06, 37.76], [-7.66, 0.92, 35.93], [-2.71, 6.92, 35.97], [-4.34, 7.43, 35.17], [-5.56, 5.99, 35.14], [-8.44, 7.42, 33.13], [-9.68, 5.99, 33.2], [-3.11, 6.59, 32.42], [-4.34, 5.15, 32.35], [-5.95, 5.49, 49.18], [-7.08, 4.14, 49.38], [-8.68, 4.66, 48.61], [-1.71, 3.22, 48.54], [-7.17, 6.49, 46.69], [-8.38, 5.06, 46.73], [-1.78, 5.58, 45.85], [-2.99, 4.13, 45.84], [-5.89, 5.57, 44.04], [-7.1, 4.13, 44.04], [-8.7, 4.64, 43.15], [-1.72, 3.2, 43.15], [-7.17, 6.5, 41.34], [-8.38, 5.06, 41.34], [-1.78, 5.57, 40.45], [-3.0, 4.13, 40.45], [-5.89, 5.57, 38.65], [-7.1, 4.13, 38.65], [-8.7, 4.64, 37.76], [-1.72, 3.2, 37.76], [-7.19, 6.51, 35.96], [-8.39, 5.07, 35.94], [-1.8, 5.58, 35.03], [-3.02, 4.14, 35.02], [-5.87, 5.59, 33.37], [-7.12, 4.17, 33.23], [-8.81, 4.57, 32.35], [-1.77, 3.14, 32.37], [-3.39, 3.62, 49.18], [-4.52, 2.28, 49.38], [-6.12, 2.8, 48.61], [-7.35, 1.36, 48.54], [-4.61, 4.63, 46.69], [-5.82, 3.2, 46.73], [-7.41, 3.72, 45.85], [-8.63, 2.27, 45.84], [-3.32, 3.71, 44.04], [-4.53, 2.27, 44.04], [-6.14, 2.78, 43.15], [-7.35, 1.34, 43.15], [-4.6, 4.64, 41.34], [-5.82, 3.2, 41.34], [-7.42, 3.71, 40.45], [-8.63, 2.27, 40.45], [-3.32, 3.71, 38.65], [-4.53, 2.27, 38.65], [-6.14, 2.78, 37.76], [-7.35, 1.34, 37.76], [-4.59, 4.62, 35.96], [-5.82, 3.18, 35.93], [-7.44, 3.71, 35.07], [-8.63, 2.29, 35.08], [-3.34, 3.74, 33.15], [-4.52, 2.27, 33.17], [-6.22, 2.71, 32.49], [-7.36, 1.34, 32.42], [-0.83, 1.76, 49.18], [-1.96, 0.42, 49.38], [-3.56, 0.93, 48.61], [-6.83, 6.95, 48.54], [-2.05, 2.77, 46.69], [-3.25, 1.34, 46.73], [-4.85, 1.86, 45.85], [-6.07, 0.41, 45.84], [-0.76, 1.85, 44.04], [-1.97, 0.41, 44.04], [-3.58, 0.92, 43.15], [-6.84, 6.92, 43.15], [-2.04, 2.78, 41.34], [-3.25, 1.34, 41.34], [-4.86, 1.85, 40.45], [-6.07, 0.41, 40.45], [-0.76, 1.85, 38.65], [-1.97, 0.41, 38.65], [-3.58, 0.92, 37.76], [-6.84, 6.92, 37.76], [-2.04, 2.8, 35.93], [-3.26, 1.36, 35.96], [-4.85, 1.83, 35.03], [-6.05, 0.38, 35.01], [-0.74, 1.86, 33.25], [-1.93, 0.42, 33.44], [-3.4, 0.94, 32.45], [-6.69, 6.95, 32.34]], "largest_force_eV_per_A": 0.073}, "notes_on_the_results": {"warnings": ["TlBiS₂'s bare levels, and so the dipole, are those of its partly filled plane, and may be far from a real surface's. So may the line-up, where the crystals hardly bond.", "Spin–orbit coupling may close or invert TlBiS₂'s gap, so its edges may be out by a few tenths of an eV.", "The joined cell has rearranged, moving an atom of Tl in TlBiS₂ by 3.7 Å, and another search could end elsewhere.", "The crystals have begun to react or mix, and the values include that. These atoms have lost at least half of their shortest bonds to their own crystal, and are bonded to the other: 1 Bi of TlBiS₂ (from S to N).", "The comparison with measurements had no search of the whole zone, and took every spin–orbit shift from r²SCAN, so it doesn't test how the edges of TlBiS₂ are found here."]}, "run_times": ["structure search with the learned potential PET-MAD and D3 (168 atoms): 373 s on 16 vCPUs (Intel Xeon).", "r²SCAN+rVV10 potentials and edges of a bulk crystal in our DFT code, 2 runs (4 atoms): 4 to 7 s each on 16 vCPUs (AMD EPYC, Intel Xeon).", "HSE06 band edges of a bulk crystal in our DFT code, 2 runs (4 atoms): 8 to 9 s each on 16 vCPUs (Intel Xeon).", "r²SCAN+rVV10 relaxation of a slab in our DFT code, 5 runs (56 to 168 atoms): 58 to 447 s each on 16 vCPUs (Intel Xeon).", "r²SCAN+rVV10 single point of a slab in our DFT code, 5 runs (56 to 168 atoms): 59 to 447 s each on 16 vCPUs (Intel Xeon).", "HSE06 band edges of TlBiS₂, at listed points and over the zone, in our DFT code (4 atoms): 13 s on 16 vCPUs (AMD EPYC).", "HSE06 band edges of TlBiS₂ over the zone, without and with spin–orbit coupling, each started from r²SCAN, in our DFT code (4 atoms): 46 s on 16 vCPUs (Intel Xeon).", "HSE06 band edges of AlN, at listed points and over the zone, in our DFT code (4 atoms): 10 s on 16 vCPUs (AMD EPYC)."]}